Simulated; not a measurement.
{"material": "Fm-3m CdO(100) on I-42d AgAlTe₂(101)", "family": "junctions of semiconductors and insulators", "design": {"substrate": "AgAlTe2", "film": "CdO", "fit": 1}, "method": "One abrupt interface between two stoichiometric slabs in vacuum, at 0 K, with the film strained to the substrate. Indices are on the axes of each space group's standard setting. Each crystal was relaxed beforehand in r²SCAN+rVV10 in VASP. The learned potential PET-MAD ranked its faces and endings, and with D3 chose the arrangement, and but for magnetic metals and some other magnets set the film's thinning and inner displacements and each slab's far face, which DFT holds as they are. r²SCAN+rVV10 in our DFT code (PAW, 480 eV, dipole correction) relaxed up to 6 Å on each side of the interface, and the same atoms of each slab alone, for up to three pairs of endings. The values are those of the pair with the highest work of separation less the cost of its two cuts, which is the potential's less what the bare slabs gain in DFT. Band edges are those of the unstrained bulk crystals in HSE06, plus any spin–orbit shift from r²SCAN in VASP, lined up by the atoms' potentials in each slab's middle, and followed to the interface along any field there.", "check_against_measurements": {"summary": "The valence offsets were compared with published measurements on 103 pairs, whatever face was measured, and the conduction offsets on 40, many of them derived from measured gaps. They were 0.91 and 0.93 eV off (root mean square). Half of the valence offsets were within 0.38 eV, but 19 missed by over 1 eV, and the worst by 3.9 eV. Sorted afterwards, those with a face that is said to be made neutral by a partly filled plane, or with a warning of a field, did no better than predicting no change, and those with a gap of over 6 eV were about 1.2 eV off. The work and the dipole are unchecked. About a fifth of the library was added after this comparison: most of its magnets, ordered alloys and semimetals, every crystal of over 24 atoms, and those with Pr, Nd or a noble gas.", "properties": {"valence offset": {"bar": "missed, with a mean error in a change of 0.92 eV, against a bar of 0.35 and 1.76 for predicting no change", "least_change_taken_as_resolved": "0.95 eV"}, "conduction offset": {"bar": "missed, with a mean error in a change of 0.70 eV, against a bar of 0.35 and 1.42 for predicting no change", "least_change_taken_as_resolved": "0.95 eV"}}}, "known_limit": "Our DFT code often warns that a k-mesh, which is shifted off Γ, lacks the crystal's symmetry. For 107 bulk crystals with that warning, the HSE06 gaps were within 0.1 eV of VASP's. Its effect on the slabs is untested.", "warnings": ["Nothing tests how far the two crystals would react in time, or whether this interface could be grown. Other faces, endings or oxygen contents can give very different values."], "caution": "Some of these results are doubtful; see the notes after them.", "substrate": {"formula": "AgAlTe2", "space_group": "I-42d", "lattice_lengths_A": [6.338, 6.338, 12.03], "face": "(101)", "cells_in_the_ending": 1, "outer_planes_before_relaxing": "Te, Al at 0.6 Å, Te at 1.3 Å, Al at 2.0 Å", "on_the_relaxed_bare_face": "each element's outermost atom lies at a depth of 0.0 Å for Te, 1.3 Å for Al and 3.2 Å for Ag", "hse06_gap_eV": 1.96, "r2scan_rvv10_gap_without_spin_orbit_coupling_eV": 1.71, "spin_orbit_coupling_included": true, "bare_ionisation_energy_eV": 5.54, "bare_electron_affinity_eV": 3.58}, "film": {"formula": "CdO", "space_group": "Fm-3m", "lattice_lengths_A": [4.706, 4.706, 4.706], "face": "(100)", "cells_in_the_ending": 1, "outer_planes_before_relaxing": "CdO, CdO at 2.4 Å", "on_the_relaxed_bare_face": "each element's outermost atom lies at a depth of 0.0 Å for O and 0.0 Å for Cd", "note": "The lattice lengths are the unstrained crystal's, and the bare levels the strained film's.", "hse06_gap_eV": 0.88, "r2scan_rvv10_gap_without_spin_orbit_coupling_eV": 0.06, "spin_orbit_coupling_included": true, "bare_ionisation_energy_eV": 5.72, "bare_electron_affinity_eV": 4.84}, "fit": "4 cells of CdO(100) on 1 of AgAlTe₂(101), with [01-1] along [010], in 43.1 Å² and 112 atoms; the film is strained by +2.2% and −4.8% in the plane and +1.5% along its normal", "values": {"valence_offset_eV": -1.42, "conduction_offset_eV": -2.5, "work_of_separation_J_per_m2": 1.05, "shortest_distance_across_A": 1.75, "interface_dipole_eV": -1.24, "alignment": "a broken gap (type III), with the lower conduction edge in CdO and the higher valence edge in AgAlTe₂"}, "standard_errors": {"valence_offset_eV": 0.2, "conduction_offset_eV": 0.2, "interface_dipole_eV": 0.2}, "definitions": {"valence_offset_eV": "The film's valence edge less the substrate's.", "conduction_offset_eV": "The film's conduction edge less the substrate's.", "work_of_separation_J_per_m2": "The energy to part the interface into two relaxed slabs, with the film still strained.", "shortest_distance_across_A": "The shortest distance between an atom of the substrate and one of the film.", "interface_dipole_eV": "How far joining raises the film's levels against the substrate's, from where a common vacuum level puts them.", "standard_errors": "Rough allowances for tied endings, a field in a slab, charge in r²SCAN's bands or a semimetal's gap on the k-mesh. They aren't statistical, and leave out the method's own error."}, "search": ["the learned potential PET-MAD, with D3's dispersion, relaxed 32 placings of 2 pairs of endings, and has a work of separation of 1.05 J/m² for this one", "AgAlTe₂ ends, before relaxing and in one cell of its face, in Te, Al at 0.6 Å, Te at 1.3 Å, Al at 2.0 Å", "CdO ends, before relaxing and in one cell of its face, in CdO, CdO at 2.4 Å"], "other_endings": ["in the same DFT with AgAlTe₂ ending in Ag, Te at 0.7 Å, Ag at 1.4 Å, Te at 2.2 Å, which ranks 0.59 J/m² behind: valence offset −0.66 eV, conduction offset −1.74 eV, dipole −0.37 eV and work of separation 0.46 J/m², with a bare ionisation energy of 5.44 eV for AgAlTe₂ and O–Ag nearest across (its joined cell's furthest atom, of Ag, moved 0.79 Å; less sure, for charge in r²SCAN's own bands and a rearranged bare slab)"], "bonding": "shortest distance across 1.75 Å (O–Al, the film's atom first); contacts within 1.17 times their covalent radii and 0.7 Å of both atoms' shortest: O–Al 2.3 per nm² at 1.75 Å, Cd–Te 4.6 per nm² at 2.80–3.10 Å", "structure": {"cell_A": [[6.338, 0.0, 0.0], [3.169, 6.799, 0.0], [0.0, 0.0, 60.48]], "symbols": "Ag Te Ag Te Al Te Al Te Ag Te Ag Te Al Te Al Te Ag Te Ag Te Al Te Al Te Ag Te Ag Te Al Te Al Te Cd O Cd O Cd O Cd O Cd O Cd O Cd O Cd O Cd O Cd O Cd O Cd O Cd O Cd O Cd O Cd O Cd O Cd O Cd O Cd O Cd O Cd O Cd O Cd O Cd O Cd O Cd O Cd O Cd O Cd O Cd O Cd O Cd O Cd O Cd O Cd O Cd O Cd O Cd O Cd O", "substrate_atoms": 32, "positions_from_the_learned_potential_A": [[6.1, 2.42, 8.69], [4.12, 3.92, 7.87], [5.96, 5.28, 9.34], [1.75, 1.1, 9.8], [3.26, 3.26, 10.22], [8.1, 5.29, 11.04], [6.35, 0.61, 11.72], [4.76, 2.61, 12.29], [6.34, 4.73, 13.12], [1.46, 0.01, 13.82], [3.17, 2.07, 14.53], [7.92, 4.2, 15.34], [3.17, 6.21, 15.93], [4.88, 1.48, 16.63], [6.34, 3.55, 17.33], [4.75, 5.56, 17.92], [3.17, 0.89, 18.73], [1.46, 2.96, 19.43], [3.17, 5.03, 20.13], [4.75, 0.36, 20.95], [6.34, 2.37, 21.53], [4.88, 4.44, 22.24], [6.34, 6.51, 22.94], [1.58, 1.72, 23.52], [3.22, 3.81, 24.44], [7.79, 5.91, 24.99], [6.48, 1.07, 25.83], [4.84, 3.15, 26.61], [6.28, 5.28, 27.06], [1.75, 0.52, 28.03], [3.22, 2.62, 28.67], [8.32, 4.92, 28.55], [3.4, 2.47, 52.61], [1.81, 0.77, 52.61], [1.81, 0.77, 50.26], [3.4, 2.47, 50.25], [3.4, 2.47, 47.89], [1.81, 0.77, 47.89], [1.81, 0.77, 45.51], [3.4, 2.47, 45.51], [3.4, 2.47, 43.12], [1.81, 0.77, 43.12], [1.81, 0.77, 40.73], [3.4, 2.47, 40.73], [3.4, 2.47, 38.35], [1.81, 0.77, 38.35], [1.81, 0.77, 35.96], [3.4, 2.47, 35.96], [3.4, 2.46, 33.67], [1.84, 0.82, 33.56], [1.76, 0.73, 31.16], [3.67, 2.45, 30.35], [6.57, 2.47, 52.61], [4.98, 0.77, 52.61], [4.98, 0.77, 50.26], [6.57, 2.47, 50.25], [6.57, 2.47, 47.89], [4.98, 0.77, 47.89], [4.98, 0.77, 45.51], [6.57, 2.47, 45.51], [6.57, 2.47, 43.12], [4.98, 0.77, 43.12], [4.98, 0.77, 40.73], [6.57, 2.47, 40.73], [6.57, 2.47, 38.35], [4.98, 0.77, 38.35], [4.98, 0.77, 35.96], [6.57, 2.47, 35.96], [6.56, 2.45, 33.6], [4.95, 0.8, 33.54], [5.03, 0.72, 31.16], [6.61, 2.43, 31.27], [6.57, 5.87, 52.61], [4.98, 4.17, 52.61], [4.98, 4.17, 50.26], [6.57, 5.87, 50.25], [6.57, 5.87, 47.89], [4.98, 4.17, 47.89], [4.98, 4.17, 45.51], [6.57, 5.87, 45.51], [6.57, 5.87, 43.12], [4.98, 4.17, 43.12], [4.98, 4.17, 40.73], [6.57, 5.87, 40.73], [6.57, 5.87, 38.35], [4.98, 4.17, 38.35], [4.98, 4.17, 35.96], [6.57, 5.87, 35.96], [6.55, 5.88, 33.62], [4.96, 4.12, 33.54], [5.02, 4.19, 31.2], [6.51, 5.97, 31.33], [3.4, 5.87, 52.61], [8.15, 4.17, 52.61], [8.15, 4.17, 50.26], [3.4, 5.87, 50.25], [3.4, 5.87, 47.89], [8.15, 4.17, 47.89], [8.15, 4.17, 45.51], [3.4, 5.87, 45.51], [3.4, 5.87, 43.12], [8.15, 4.17, 43.12], [8.15, 4.17, 40.73], [3.4, 5.87, 40.73], [3.4, 5.87, 38.35], [8.15, 4.17, 38.35], [8.15, 4.17, 35.96], [3.4, 5.87, 35.96], [3.41, 5.88, 33.62], [8.17, 4.13, 33.54], [8.07, 4.21, 31.26], [3.4, 5.8, 31.36]], "relaxed_positions_A": [[6.1, 2.42, 8.69], [4.12, 3.92, 7.87], [5.96, 5.28, 9.34], [1.75, 1.1, 9.8], [3.26, 3.26, 10.22], [8.1, 5.29, 11.04], [6.35, 0.61, 11.72], [4.76, 2.61, 12.29], [6.34, 4.73, 13.12], [1.46, 0.01, 13.82], [3.17, 2.07, 14.53], [7.92, 4.2, 15.34], [3.17, 6.21, 15.93], [4.88, 1.48, 16.63], [6.34, 3.55, 17.33], [4.75, 5.56, 17.92], [3.17, 0.89, 18.73], [1.46, 2.96, 19.43], [3.17, 5.03, 20.13], [4.75, 0.36, 20.95], [6.34, 2.37, 21.53], [4.88, 4.44, 22.24], [6.34, 6.51, 22.94], [1.58, 1.72, 23.52], [3.23, 3.82, 24.42], [7.79, 5.91, 25.0], [6.48, 1.06, 25.8], [4.85, 3.16, 26.59], [6.29, 5.29, 27.07], [1.76, 0.55, 28.03], [3.27, 2.63, 28.66], [8.34, 4.93, 28.58], [3.38, 2.46, 52.61], [1.8, 0.76, 52.62], [1.8, 0.76, 50.27], [3.38, 2.46, 50.25], [3.38, 2.46, 47.9], [1.8, 0.76, 47.9], [1.8, 0.76, 45.51], [3.38, 2.46, 45.51], [3.38, 2.46, 43.13], [1.8, 0.76, 43.13], [1.8, 0.76, 40.74], [3.38, 2.46, 40.74], [3.38, 2.46, 38.35], [1.8, 0.76, 38.35], [1.8, 0.76, 35.97], [3.38, 2.46, 35.97], [3.38, 2.46, 33.66], [1.83, 0.81, 33.6], [1.74, 0.7, 31.12], [3.73, 2.46, 30.34], [6.55, 2.46, 52.61], [4.97, 0.76, 52.62], [4.97, 0.76, 50.27], [6.55, 2.46, 50.25], [6.55, 2.46, 47.9], [4.97, 0.76, 47.9], [4.97, 0.76, 45.51], [6.55, 2.46, 45.51], [6.55, 2.46, 43.13], [4.97, 0.76, 43.13], [4.97, 0.76, 40.74], [6.55, 2.46, 40.74], [6.55, 2.46, 38.35], [4.97, 0.76, 38.35], [4.97, 0.76, 35.97], [6.55, 2.46, 35.97], [6.55, 2.44, 33.6], [4.93, 0.79, 33.56], [5.01, 0.71, 31.15], [6.62, 2.42, 31.3], [6.55, 5.86, 52.61], [4.97, 4.16, 52.62], [4.97, 4.16, 50.27], [6.55, 5.86, 50.25], [6.55, 5.86, 47.9], [4.97, 4.16, 47.9], [4.97, 4.16, 45.51], [6.55, 5.86, 45.51], [6.55, 5.86, 43.13], [4.97, 4.16, 43.13], [4.97, 4.16, 40.74], [6.55, 5.86, 40.74], [6.55, 5.86, 38.35], [4.97, 4.16, 38.35], [4.97, 4.16, 35.97], [6.55, 5.86, 35.97], [6.54, 5.87, 33.62], [4.94, 4.11, 33.56], [5.01, 4.19, 31.2], [6.49, 5.96, 31.37], [3.38, 5.86, 52.61], [8.13, 4.16, 52.62], [8.14, 4.16, 50.27], [3.38, 5.86, 50.25], [3.38, 5.86, 47.9], [8.14, 4.16, 47.9], [8.14, 4.16, 45.51], [3.38, 5.86, 45.51], [3.38, 5.86, 43.13], [8.14, 4.16, 43.13], [8.14, 4.16, 40.74], [3.38, 5.86, 40.74], [3.38, 5.86, 38.35], [8.14, 4.16, 38.35], [8.14, 4.16, 35.97], [3.38, 5.86, 35.97], [3.39, 5.88, 33.63], [8.16, 4.13, 33.57], [8.06, 4.21, 31.27], [3.39, 5.81, 31.4]], "largest_force_eV_per_A": 0.011}, "notes_on_the_results": {"warnings": ["The slab of CdO carries a field, by which its levels are put 0.25 eV lower at the interface than in its middle. The values are less sure for that.", "r²SCAN all but closes CdO's gap, so its edges are less sure.", "In r²SCAN's narrower gaps the two crystals' bands overlap, so charge that passes between them may make the offsets too small."]}, "run_times": ["structure search with the learned potential PET-MAD and D3 (112 atoms): 146 s on 16 vCPUs (AMD EPYC).", "r²SCAN+rVV10 potentials and edges of a bulk crystal in our DFT code, 2 runs (2 to 8 atoms): 5 to 6 s each on 16 vCPUs (AMD EPYC).", "HSE06 band edges of a bulk crystal in our DFT code, 2 runs (2 to 8 atoms): 5 to 17 s each on 16 vCPUs (AMD EPYC).", "r²SCAN+rVV10 relaxation of a slab in our DFT code, 5 runs (32 to 112 atoms): 29 to 719 s each on 16 vCPUs (AMD EPYC).", "r²SCAN+rVV10 single point of a slab in our DFT code, 5 runs (32 to 112 atoms): 19 to 232 s each on 16 vCPUs (AMD EPYC, Intel Xeon)."]}